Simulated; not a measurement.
{"material": "P2₁/c Pd₇Se₂(10-1) on P4₂/nmc ZrO₂(100)", "family": "metals on semiconductors and insulators", "design": {"substrate": "ZrO2 P4_2/nmc", "film": "Pd7Se2", "fit": 1}, "method": "One abrupt interface between two stoichiometric slabs in vacuum, at 0 K, with the film strained to the substrate. Indices are on the axes of each space group's standard setting. Each crystal was relaxed beforehand in r²SCAN+rVV10 in VASP. The learned potential PET-MAD ranked its faces and endings, and with D3 chose the arrangement, and but for magnetic metals and some other magnets set the film's thinning and inner displacements and each slab's far face, which DFT holds as they are. r²SCAN+rVV10 in our DFT code (PAW, 480 eV, dipole correction) relaxed up to 6 Å on each side of the interface, and the same atoms of each slab alone, for up to three pairs of endings. The values are those of the pair with the highest work of separation less the cost of its two cuts, which is the potential's less what the bare slabs gain in DFT. Band edges are those of the unstrained bulk crystals in HSE06, plus any spin–orbit shift from r²SCAN in VASP, lined up by the atoms' potentials in each slab's middle, and followed to the interface along any field there.", "check_against_measurements": {"summary": "The barriers were compared with published measurements on 249 pairs, whatever face was measured and with a pair's two barriers related by its measured gap, and were 0.45 eV off for electrons and 0.53 for holes (root mean square), with the largest misses on wide gaps. Their differences between two substrates under one metal beat predicting none, though for electrons only narrowly without the gaps of over 5 eV, but those between two metals on one substrate didn't: they were 0.44 eV off against 0.38, though 70% of those measured at 0.2 eV or more had the right sign. The works were compared with those of 62 pairs, mostly from liquid drops on ceramics or glass and then raised by 28% (the median by which the solid metals' calculated surface energies exceed their liquids' measured surface tensions), and were 0.76 J/m² too high on average, most of all on nitrides, SiC and diamond, and their differences were worse than predicting none (1.04 against 0.54 J/m²). The dipole is unchecked. Where two metals' barriers were calculated to differ by 0.65 eV or more, the measured difference was typically a third of that, so a ranking of metals is the calculation's, and may not hold in real contacts. The 25 electron barriers that were calculated at 0.6 eV or less, with 1.5 eV or more for holes, were 0.5 eV too low on average. About a fifth of the library was added after this comparison: most of its magnets, ordered alloys and semimetals, every crystal of over 24 atoms, and those with Pr, Nd or a noble gas. Eleven electron barriers with those metals, seven of them Cr's, were then 0.77 eV off, or 0.43 without Cr on BN, which was 2.2 eV too low. Three more were stopped unfinished.", "properties": {"electron barrier": {"bar": "missed, with an error in a change of substrate of 0.63 eV, against a bar of 0.40 and 1.31 for predicting no change", "least_change_taken_as_resolved": "0.65 eV"}, "hole barrier": {"bar": "missed, with an error in a change of substrate of 0.80 eV, against a bar of 0.40 and 1.71 for predicting no change", "least_change_taken_as_resolved": "0.8 eV"}}, "failed": {"a barrier's change between two metals on one substrate": "an error of 0.44 eV, against a bar of 0.40 and 0.38 for predicting no change", "work of separation": "an error in a change of 1.04 J/m², against a bar of 0.45 and 0.54 for predicting no change"}}, "known_limit": "Against measurements of liquid metals on crystals with a gap, this method's works of separation did worse than predicting no change. They are those of ideal, clean faces, and can be many times the measured ones, above all on diamond, SiC and nitrides.", "warnings": ["Nothing tests how far the two crystals would react in time, or whether this interface could be grown. Other faces, endings or oxygen contents can give very different values."], "substrate": {"formula": "ZrO2", "space_group": "P4_2/nmc", "lattice_lengths_A": [3.596, 3.596, 5.201], "face": "(100)", "cells_in_the_ending": 1, "outer_planes_before_relaxing": "ZrO₂, ZrO₂ at 1.8 Å", "on_the_relaxed_bare_face": "each element's outermost atom lies at a depth of 0.0 Å for O and 0.3 Å for Zr", "hse06_gap_eV": 5.69, "r2scan_rvv10_gap_without_spin_orbit_coupling_eV": 4.58, "spin_orbit_coupling_included": true, "bare_ionisation_energy_eV": 7.11, "bare_electron_affinity_eV": 1.42}, "film": {"formula": "Pd7Se2", "space_group": "P2_1/c", "lattice_lengths_A": [5.568, 5.364, 9.458], "face": "(10-1)", "cells_in_the_ending": 1, "outer_planes_before_relaxing": "Pd, Se at 0.5 Å, Pd₃ at 1.0 Å, Pd₃ at 1.4 Å", "on_the_relaxed_bare_face": "each element's outermost atom lies at a depth of 0.0 Å for Pd and 0.1 Å for Se", "note": "The lattice lengths are the unstrained crystal's, and the bare levels the strained film's.", "bare_work_function_eV": 5.0}, "fit": "1 cell of Pd₇Se₂(10-1) on 3 of ZrO₂(100), with [010] along [001], in 56.1 Å² and 144 atoms; the film is strained by +1.2% and −3.0% in the plane and +1.7% along its normal", "values": {"electron_barrier_eV": 2.38, "hole_barrier_eV": 3.31, "work_of_separation_J_per_m2": 1.16, "shortest_distance_across_A": 2.12, "interface_dipole_eV": 1.2}, "standard_errors": {}, "definitions": {"electron_barrier_eV": "The substrate's conduction edge less the Fermi level.", "hole_barrier_eV": "The Fermi level less the substrate's valence edge.", "work_of_separation_J_per_m2": "The energy to part the interface into two relaxed slabs, with the film still strained.", "shortest_distance_across_A": "The shortest distance between an atom of the substrate and one of the film.", "interface_dipole_eV": "How far joining raises the film's levels against the substrate's, from where a common vacuum level puts them."}, "search": ["the learned potential PET-MAD, with D3's dispersion, relaxed 48 placings of 3 pairs of endings, and has a work of separation of 1.29 J/m² for this one", "ZrO₂ ends, before relaxing and in one cell of its face, in ZrO₂, ZrO₂ at 1.8 Å", "Pd₇Se₂ ends, before relaxing and in one cell of its face, in Pd, Se at 0.5 Å, Pd₃ at 1.0 Å, Pd₃ at 1.4 Å"], "other_endings": ["in the same DFT with Pd₇Se₂ ending in Se, Pd₃ at 0.5 Å, Pd₃ at 0.9 Å, Se at 1.4 Å, which ranks 0.11 J/m² behind: electron barrier 2.63 eV, hole barrier 3.06 eV, dipole +1.02 eV and work of separation 1.06 J/m², with a bare work function of 5.07 eV for Pd₇Se₂ and Pd–O nearest across (its joined cell's furthest atom, of O, moved 0.52 Å)", "in the same DFT with Pd₇Se₂ ending in Se, Pd at 0.5 Å, Se at 1.0 Å, Pd₃ at 1.5 Å, which ranks 0.39 J/m² behind: electron barrier 3.12 eV, hole barrier 2.57 eV, dipole +0.49 eV and work of separation 0.85 J/m², with a bare work function of 5.03 eV for Pd₇Se₂ and Pd–O nearest across (its joined cell's furthest atom, of Se, moved 0.90 Å)"], "bonding": "shortest distance across 2.12 Å (Pd–O, the film's atom first); contacts within 1.17 times their covalent radii and 0.7 Å of both atoms' shortest: Pd–O 5.3 per nm² at 2.12–2.23 Å, Se–Zr 1.8 per nm² at 3.04 Å, Pd–Zr 7.1 per nm² at 3.09–3.49 Å", "structure": {"cell_A": [[0.0, 5.201, 0.0], [-10.788, 0.0, 0.0], [0.0, 0.0, 44.8]], "symbols": "Zr O O Zr O O Zr O O Zr O O Zr O O Zr O O Zr O O Zr O O Zr O O Zr O O Zr O O Zr O O Zr O O Zr O O Zr O O Zr O O Zr O O Zr O O Zr O O Zr O O Zr O O Zr O O Zr O O Zr O O Zr O O Zr O O Zr O O Zr O O Zr O O Zr O O Zr O O Zr O O Zr O O Se Pd Pd Pd Pd Pd Pd Se Pd Se Pd Pd Pd Pd Pd Pd Se Pd Se Pd Pd Pd Pd Pd Pd Se Pd Se Pd Pd Pd Pd Pd Pd Se Pd Se Pd Pd Pd Pd Pd Pd Se Pd", "substrate_atoms": 99, "positions_from_the_learned_potential_A": [[-7.19, 2.11, 7.06], [-5.39, 0.98, 6.72], [-5.39, 3.43, 6.78], [-5.39, 4.76, 8.33], [-7.19, 0.75, 8.58], [-7.19, 3.39, 8.61], [-7.19, 2.55, 10.55], [-5.39, 1.6, 10.55], [-5.4, 4.19, 10.39], [-5.39, 0.0, 12.23], [-7.19, 1.04, 12.23], [-7.19, 3.64, 12.23], [-7.19, 2.6, 14.03], [-5.39, 1.56, 14.03], [-5.39, 4.16, 14.03], [-5.39, 0.0, 15.83], [-7.19, 1.04, 15.83], [-7.19, 3.64, 15.83], [-7.19, 2.6, 17.63], [-5.39, 1.56, 17.63], [-5.39, 4.16, 17.63], [-5.39, 0.0, 19.42], [-7.19, 1.04, 19.42], [-7.19, 3.64, 19.42], [-7.2, 2.59, 21.17], [-5.39, 1.56, 21.25], [-5.47, 4.19, 21.21], [-5.4, 5.08, 23.11], [-7.25, 0.93, 23.05], [-7.15, 3.55, 23.08], [-7.31, 2.33, 24.71], [-5.43, 1.43, 24.73], [-5.21, 3.96, 24.9], [-3.6, 2.11, 7.06], [-1.8, 0.98, 6.72], [-1.8, 3.43, 6.78], [-1.8, 4.76, 8.33], [-3.59, 0.75, 8.58], [-3.6, 3.39, 8.61], [-3.59, 2.55, 10.55], [-1.8, 1.6, 10.55], [-1.8, 4.19, 10.39], [-1.8, 0.0, 12.23], [-3.6, 1.04, 12.23], [-3.6, 3.64, 12.23], [-3.6, 2.6, 14.03], [-1.8, 1.56, 14.03], [-1.8, 4.16, 14.03], [-1.8, 0.0, 15.83], [-3.6, 1.04, 15.83], [-3.6, 3.64, 15.83], [-3.6, 2.6, 17.63], [-1.8, 1.56, 17.63], [-1.8, 4.16, 17.63], [-1.8, 0.0, 19.42], [-3.6, 1.04, 19.42], [-3.6, 3.64, 19.42], [-3.59, 2.55, 21.14], [-1.8, 1.55, 21.19], [-1.77, 4.15, 21.23], [-1.81, 5.07, 23.1], [-3.56, 1.0, 23.05], [-3.7, 3.62, 22.91], [-3.55, 2.5, 24.61], [-1.79, 1.28, 24.89], [-1.84, 3.74, 24.61], [-0.0, 2.11, 7.06], [-8.99, 0.98, 6.72], [-8.99, 3.43, 6.78], [-8.99, 4.76, 8.33], [-10.79, 0.75, 8.58], [-0.0, 3.39, 8.61], [-10.78, 2.55, 10.55], [-8.99, 1.6, 10.55], [-8.99, 4.19, 10.39], [-8.99, 0.0, 12.23], [0.0, 1.04, 12.23], [0.0, 3.64, 12.23], [0.0, 2.6, 14.03], [-8.99, 1.56, 14.03], [-8.99, 4.16, 14.03], [-8.99, 0.0, 15.83], [0.0, 1.04, 15.83], [0.0, 3.64, 15.83], [0.0, 2.6, 17.63], [-8.99, 1.56, 17.63], [-8.99, 4.16, 17.63], [-8.99, 0.0, 19.42], [0.0, 1.04, 19.42], [0.0, 3.64, 19.42], [-10.78, 2.56, 21.15], [-8.99, 1.6, 21.16], [-8.94, 4.2, 21.25], [-9.0, 4.97, 23.22], [-0.01, 0.95, 23.05], [-10.69, 3.55, 23.0], [-0.04, 2.38, 24.67], [-9.04, 1.21, 24.85], [-8.96, 3.73, 24.89], [-9.59, 1.57, 38.08], [-1.5, 0.59, 37.46], [-4.5, 0.91, 37.37], [-8.18, 3.38, 37.29], [-7.25, 0.76, 37.08], [-0.41, 3.16, 37.17], [-3.3, 3.52, 36.83], [-5.77, 3.95, 37.47], [-9.84, 0.12, 36.17], [-2.83, 1.44, 35.65], [-5.79, 2.62, 35.37], [-8.56, 2.2, 34.92], [-1.57, 4.59, 34.92], [-0.58, 1.98, 34.67], [-4.57, 5.15, 34.73], [-7.41, 4.8, 34.5], [-10.05, 4.02, 34.13], [-3.2, 2.85, 33.67], [-6.85, 1.6, 33.21], [-9.67, 0.79, 32.7], [-1.76, 0.68, 32.51], [-5.69, 3.66, 32.53], [-4.65, 1.04, 32.24], [-8.56, 3.29, 32.24], [-0.63, 3.38, 32.05], [-3.4, 4.24, 31.67], [-7.23, 0.28, 31.18], [-0.19, 1.38, 30.68], [-2.98, 2.28, 30.32], [-5.82, 2.38, 30.04], [-9.73, 4.65, 29.99], [-8.74, 2.06, 29.74], [-1.89, 5.03, 29.76], [-4.74, 4.92, 29.55], [-7.42, 4.04, 29.17], [-0.55, 2.81, 28.8], [-4.14, 1.65, 28.13], [-7.09, 0.84, 27.86], [-9.76, 1.1, 27.31], [-2.97, 3.66, 27.56], [-1.92, 1.02, 27.21], [-5.91, 3.2, 27.32], [-8.62, 3.67, 27.1], [-0.38, 4.32, 26.99], [-4.67, 0.19, 26.38]], "relaxed_positions_A": [[-7.19, 2.11, 7.06], [-5.39, 0.98, 6.72], [-5.39, 3.43, 6.78], [-5.39, 4.76, 8.33], [-7.19, 0.75, 8.58], [-7.19, 3.39, 8.61], [-7.19, 2.55, 10.55], [-5.39, 1.6, 10.55], [-5.4, 4.19, 10.39], [-5.39, 0.0, 12.23], [-7.19, 1.04, 12.23], [-7.19, 3.64, 12.23], [-7.19, 2.6, 14.03], [-5.39, 1.56, 14.03], [-5.39, 4.16, 14.03], [-5.39, 0.0, 15.83], [-7.19, 1.04, 15.83], [-7.19, 3.64, 15.83], [-7.19, 2.6, 17.63], [-5.39, 1.56, 17.63], [-5.39, 4.16, 17.63], [-5.39, 0.0, 19.42], [-7.19, 1.04, 19.42], [-7.19, 3.64, 19.42], [-7.2, 2.59, 21.18], [-5.4, 1.56, 21.24], [-5.47, 4.18, 21.21], [-5.39, 5.08, 23.12], [-7.25, 0.94, 23.05], [-7.14, 3.56, 23.1], [-7.31, 2.33, 24.72], [-5.43, 1.42, 24.74], [-5.18, 3.95, 24.9], [-3.6, 2.11, 7.06], [-1.8, 0.98, 6.72], [-1.8, 3.43, 6.78], [-1.8, 4.76, 8.33], [-3.59, 0.75, 8.58], [-3.6, 3.39, 8.61], [-3.59, 2.55, 10.55], [-1.8, 1.6, 10.55], [-1.8, 4.19, 10.39], [-1.8, 0.0, 12.23], [-3.6, 1.04, 12.23], [-3.6, 3.64, 12.23], [-3.6, 2.6, 14.03], [-1.8, 1.56, 14.03], [-1.8, 4.16, 14.03], [-1.8, 0.0, 15.83], [-3.6, 1.04, 15.83], [-3.6, 3.64, 15.83], [-3.6, 2.6, 17.63], [-1.8, 1.56, 17.63], [-1.8, 4.16, 17.63], [-1.8, 0.0, 19.42], [-3.6, 1.04, 19.42], [-3.6, 3.64, 19.42], [-3.59, 2.55, 21.15], [-1.8, 1.56, 21.18], [-1.77, 4.15, 21.23], [-1.8, 5.07, 23.12], [-3.57, 1.01, 23.04], [-3.7, 3.62, 22.92], [-3.55, 2.49, 24.61], [-1.77, 1.28, 24.86], [-1.86, 3.75, 24.61], [-0.0, 2.11, 7.06], [-8.99, 0.98, 6.72], [-8.99, 3.43, 6.78], [-8.99, 4.76, 8.33], [-10.79, 0.75, 8.58], [-0.0, 3.39, 8.61], [-10.78, 2.55, 10.55], [-8.99, 1.6, 10.55], [-8.99, 4.19, 10.39], [-8.99, 0.0, 12.23], [0.0, 1.04, 12.23], [0.0, 3.64, 12.23], [0.0, 2.6, 14.03], [-8.99, 1.56, 14.03], [-8.99, 4.16, 14.03], [-8.99, 0.0, 15.83], [0.0, 1.04, 15.83], [0.0, 3.64, 15.83], [0.0, 2.6, 17.63], [-8.99, 1.56, 17.63], [-8.99, 4.16, 17.63], [-8.99, 0.0, 19.42], [0.0, 1.04, 19.42], [0.0, 3.64, 19.42], [-10.78, 2.57, 21.17], [-8.99, 1.61, 21.13], [-8.94, 4.2, 21.26], [-8.99, 4.97, 23.24], [0.01, 0.96, 23.02], [-10.7, 3.56, 23.02], [-0.04, 2.38, 24.67], [-9.04, 1.22, 24.85], [-8.97, 3.73, 24.91], [-9.59, 1.55, 38.12], [-1.5, 0.57, 37.51], [-4.5, 0.89, 37.41], [-8.18, 3.36, 37.33], [-7.25, 0.74, 37.13], [-0.41, 3.14, 37.21], [-3.3, 3.5, 36.88], [-5.77, 3.94, 37.51], [-9.84, 0.1, 36.21], [-2.83, 1.42, 35.7], [-5.79, 2.6, 35.41], [-8.56, 2.18, 34.96], [-1.57, 4.57, 34.97], [-0.58, 1.97, 34.72], [-4.56, 5.13, 34.78], [-7.41, 4.78, 34.54], [-10.05, 4.0, 34.17], [-3.2, 2.83, 33.71], [-6.85, 1.58, 33.26], [-9.67, 0.77, 32.75], [-1.75, 0.66, 32.55], [-5.68, 3.64, 32.58], [-4.65, 1.02, 32.28], [-8.56, 3.28, 32.28], [-0.62, 3.36, 32.1], [-3.39, 4.22, 31.71], [-7.2, 0.25, 31.21], [-0.22, 1.36, 30.72], [-3.0, 2.29, 30.3], [-5.81, 2.39, 30.09], [-9.71, 4.65, 30.03], [-8.7, 2.04, 29.83], [-1.91, 5.03, 29.8], [-4.72, 4.92, 29.56], [-7.44, 4.01, 29.2], [-0.48, 2.82, 28.84], [-4.17, 1.65, 28.13], [-7.08, 0.82, 27.85], [-9.78, 1.0, 27.44], [-2.94, 3.65, 27.56], [-1.9, 1.03, 27.3], [-5.93, 3.21, 27.34], [-8.62, 3.6, 27.12], [-0.44, 4.29, 26.99], [-4.67, 0.17, 26.39]], "largest_force_eV_per_A": 0.022}, "run_times": ["structure search with the learned potential PET-MAD and D3 (144 atoms): 447 s on 16 vCPUs (AMD EPYC).", "r²SCAN+rVV10 potentials and edges of a bulk crystal in our DFT code (6 atoms): 4 s on 16 vCPUs (AMD EPYC).", "HSE06 band edges of a bulk crystal in our DFT code (6 atoms): 6 s on 16 vCPUs (AMD EPYC).", "r²SCAN+rVV10 relaxation of a slab in our DFT code, 7 runs (45 to 144 atoms): 75 to 756 s each on 16 vCPUs (AMD EPYC, Intel Xeon).", "r²SCAN+rVV10 single point of a slab in our DFT code, 7 runs (45 to 144 atoms): 57 to 505 s each on 16 vCPUs (AMD EPYC, Intel Xeon)."]}